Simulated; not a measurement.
{"subject": "Diffusion of O as an interstitial along the Σ7 (321)[-111] symmetric tilt boundary of RuAl (CsCl type)", "series": ["Interstitials diffusing along the Σ7 (321)[-111] symmetric tilt boundary of RuAl (CsCl type), in which the moving element changes", "Diffusion of O as an interstitial along grain boundaries of RuAl (CsCl type), in which the boundary changes"], "method": "Plane-wave PAW r²SCAN, at a cutoff of 540 eV, with no spin–orbit coupling, zero-point energy, tunnelling or entropy. The periodic cell has 180 sites and one defect, 9.4 Å from its images. Its size is fixed, as are the atoms at its second boundary, 12.2 Å away. The perfect crystal's cell has 128 sites, and meshes that are about as dense. A learned potential proposed the defect's forms and the hops between them, some of several atoms at once, within about 4.5 Å of the boundary. An optimiser of ours then relaxed on r²SCAN's forces the forms that might be lowest, and the forms and saddles of the lowest routes, aiming at 0.03 eV/Å, on 4 k-points and with a Gaussian smearing of 0.25 eV. Those runs had no spin. Hops in which atoms pass from site to site in a ring round the cell, or that take an antisite about half its width from the rest of the defect, were left out. Each relaxed hop was traced from end to end, in steps that move no atom by more than about 1 Å, so a short one may have no points but its ends and its top. No frequencies were calculated. Each energy is a single point on 23 k-points, with a search for lower electronic states, extrapolated from a smearing of 0.15 eV. There the program solves a few k-points and interpolates to the rest, and the search's trials take a coarser mesh. The other methods are such single points on r²SCAN's deciding structures, on 23 k-points, scaled to their own volume of RuAl: PBEsol (510 eV, lengths × 0.9975) and RPBE (510 eV, lengths × 1.0131). Lengths, charges and moments are r²SCAN's. A route is a chain of hops that carries O on without end, at least partly along the named direction, and its migration barrier is its highest point over that defect's lowest form. Each migration barrier counts from the lowest state in its own cell, so where the boundary binds the mover it can have a higher one than the crystal and still carry more.", "known_errors": "In random cases without a gap, a second search, twice as hard and on another potential, changed the easiest direction's value by 0.03 eV on average (2% of the mean value), and by over 0.1 eV in 4 of 32, and the other direction's by 0.02 eV on average (1% of the mean value), and by over 0.1 eV in 3 of 32. In tests, mostly of metals' grain boundaries, a new search in a cell of about twice the area changed the easiest direction's value by 0.15 eV on average (8% of the mean value), and by over 0.1 eV in 7 of 12, and the other direction's by 0.13 eV on average (6% of the mean value), and by over 0.1 eV in 3 of 11. One ordered boundary or interface at 0 K isn't a real one, which is more disordered and has many routes.", "lab_check": "Too few measurements could be compared to pass or fail our migration barriers in conducting compounds. The mean error of r²SCAN was 1.56 eV for 3 loosely measured activation energies of guests in films of TiN (205% of their size, with all of ours too high). Such measurements disagree widely, and a film may have open gaps between its grains.", "clean_boundary": {"method": "r²SCAN", "crystal": "CsCl type", "sigma": 7, "disorientation_deg": 38.21, "energy_J_m2": 1.542, "excess_volume_A": 0.24, "work_of_separation_J_m2": 3.82, "roomiest_hole_radius_A": 1.94, "roomiest_hole_radius_in_the_bulk_A": 1.67, "repeat_in_coincidence_cells": 1, "found_by": "A search of 764 trials on interatomic potentials, ranked by the learned PET-MAD, varied the grains' slide, the boundary's number of atoms and its repeat, at the crystal's composition. r²SCAN relaxed the lowest candidates, and this is the lowest of those that ended soundly, or the simplest that ties with it."}, "in_the_perfect_crystal": [{"defect": "O as an interstitial", "searched": {"PET-MAD": {"starts": 19, "forms": 1, "paths": 5}, "r²SCAN": {"forms": 1, "paths": 1}}, "forms": [{"form": "A", "O": {"neighbours_A": {"Al": [1.81, 1.81], "Ru": [2.15, 2.15, 2.15, 2.16]}, "next_atom_beyond_those_A": 3.37, "Voronoi_volume_A3": 8.4, "Bader_charge_e": -1.45}, "over_the_lowest_form_eV": {"r²SCAN": 0.0}}], "main_hops": [{"hop": 1, "between_forms": ["A", "A"], "atoms_that_move_A": [["O", 2.11]], "O_at_the_top": {"neighbours_A": {"Al": [1.81, 2.12, 2.14], "Ru": [2.0, 2.0]}, "next_atom_beyond_those_A": 2.66, "Voronoi_volume_A3": 9.1, "Bader_charge_e": -1.52, "moment_muB": 0.0}, "top_over_its_two_ends_eV": {"r²SCAN": [1.6, 1.6]}, "top_over_the_lowest_form_eV": {"r²SCAN": 1.6}}], "lowest_route_in_any_direction": {"hops_in_a_repeat": 2, "repeat_A": 2.98, "highest_hop": 1, "migration_barrier_eV": {"r²SCAN": 1.6, "PBEsol": 1.38, "RPBE": 1.26}}}], "at_the_boundary": [{"defect": "O as an interstitial", "searched": {"PET-MAD": {"starts": 222, "forms": 65, "paths": 1017}, "r²SCAN": {"forms": 14, "paths": 14, "further_tops_looked_at": 46}}, "forms": [{"form": "A", "O": {"height_A": 0.81, "neighbours_A": {"Al": [1.8, 1.85], "Ru": [2.14, 2.22, 2.28]}, "next_atom_beyond_those_A": 2.93, "Voronoi_volume_A3": 10.5, "Bader_charge_e": -1.49}, "over_the_lowest_form_eV": {"r²SCAN": 0.0}}, {"form": "B", "O": {"height_A": 1.0, "neighbours_A": {"Al": [1.81, 1.85], "Ru": [2.12, 2.23, 2.32]}, "next_atom_beyond_those_A": 2.88, "Voronoi_volume_A3": 10.5, "Bader_charge_e": -1.48}, "over_the_lowest_form_eV": {"r²SCAN": 0.1}}, {"form": "C", "O": {"height_A": 0.03, "neighbours_A": {"Al": [1.84, 1.91, 2.01], "Ru": [2.13, 2.23]}, "next_atom_beyond_those_A": 2.55, "Voronoi_volume_A3": 9.3, "Bader_charge_e": -1.6}, "over_the_lowest_form_eV": {"r²SCAN": 0.39}}, {"form": "D", "O": {"height_A": 1.32, "neighbours_A": {"Al": [1.89, 1.9, 1.93], "Ru": [2.17, 2.21]}, "next_atom_beyond_those_A": 2.96, "Voronoi_volume_A3": 10.1, "Bader_charge_e": -1.59}, "over_the_lowest_form_eV": {"r²SCAN": 0.49}}, {"form": "E", "O": {"height_A": 0.69, "neighbours_A": {"Al": [1.81], "Ru": [2.07, 2.14, 2.18]}, "next_atom_beyond_those_A": 2.52, "Voronoi_volume_A3": 10.7, "Bader_charge_e": -1.31}, "over_the_lowest_form_eV": {"r²SCAN": 0.53}}, {"form": "F", "O": {"height_A": 1.31, "neighbours_A": {"Al": [1.88, 1.96], "Ru": [2.16, 2.21, 2.26]}, "next_atom_beyond_those_A": 2.5, "Voronoi_volume_A3": 10.2, "Bader_charge_e": -1.42}, "over_the_lowest_form_eV": {"r²SCAN": 0.54}}, {"form": "G", "O": {"height_A": 0.68, "neighbours_A": {"Al": [1.76, 1.82]}, "next_atom_beyond_those_A": 2.05, "Voronoi_volume_A3": 8.8, "Bader_charge_e": -1.5}, "over_the_lowest_form_eV": {"r²SCAN": 1.02}}, {"form": "H", "O": {"height_A": 1.57, "neighbours_A": {"Al": [1.84, 1.88, 1.99], "Ru": [2.19, 2.22]}, "next_atom_beyond_those_A": 2.57, "Voronoi_volume_A3": 9.2, "Bader_charge_e": -1.66}, "over_the_lowest_form_eV": {"r²SCAN": 1.62}}], "main_hops": [{"hop": 1, "between_forms": ["F", "D"], "atoms_that_move_A": [["O", 1.56]], "O_at_the_top": {"height_A": 1.11, "neighbours_A": {"Al": [1.88, 1.93, 2.36, 2.47], "Ru": [2.13, 2.16]}, "next_atom_beyond_those_A": 2.93, "Voronoi_volume_A3": 10.2, "Bader_charge_e": -1.53}, "top_over_its_two_ends_eV": {"r²SCAN": [0.27, 0.32]}, "top_over_the_lowest_form_eV": {"r²SCAN": 0.81}}, {"hop": 2, "between_forms": ["F", "E"], "atoms_that_move_A": [["O", 2.04]], "O_at_the_top": {"height_A": 1.04, "neighbours_A": {"Al": [1.83], "Ru": [2.06, 2.07]}, "next_atom_beyond_those_A": 2.42, "Voronoi_volume_A3": 10.6, "Bader_charge_e": -1.26}, "top_over_its_two_ends_eV": {"r²SCAN": [0.48, 0.5]}, "top_over_the_lowest_form_eV": {"r²SCAN": 1.02}}, {"hop": 3, "between_forms": ["D", "E"], "atoms_that_move_A": [["O", 2.16]], "O_at_the_top": {"height_A": 1.34, "neighbours_A": {"Al": [1.84, 2.16], "Ru": [2.09, 2.16, 2.34]}, "next_atom_beyond_those_A": 2.61, "Voronoi_volume_A3": 10.5, "Bader_charge_e": -1.39}, "top_over_its_two_ends_eV": {"r²SCAN": [0.55, 0.51]}, "top_over_the_lowest_form_eV": {"r²SCAN": 1.04}}, {"hop": 4, "between_forms": ["A", "D"], "atoms_that_move_A": [["O", 2.78]], "O_at_the_top": {"height_A": 1.2, "neighbours_A": {"Al": [1.8, 2.18, 2.42], "Ru": [2.05, 2.11]}, "next_atom_beyond_those_A": 2.69, "Voronoi_volume_A3": 10.6, "Bader_charge_e": -1.48}, "top_over_its_two_ends_eV": {"r²SCAN": [1.13, 0.64]}, "top_over_the_lowest_form_eV": {"r²SCAN": 1.13}}, {"hop": 5, "between_forms": ["G", "C"], "atoms_that_move_A": [["O", 1.82]], "O_at_the_top": {"height_A": 0.31, "neighbours_A": {"Al": [1.77, 1.86, 1.99], "Ru": [2.17, 2.26]}, "next_atom_beyond_those_A": 2.41, "Voronoi_volume_A3": 8.7, "Bader_charge_e": -1.61}, "top_over_its_two_ends_eV": {"r²SCAN": [0.13, 0.77]}, "top_over_the_lowest_form_eV": {"r²SCAN": 1.16}}, {"hop": 6, "between_forms": ["H", "G"], "atoms_that_move_A": [["O", 1.15]], "O_at_the_top": {"height_A": 1.34, "neighbours_A": {"Al": [1.8, 1.82]}, "next_atom_beyond_those_A": 2.14, "Voronoi_volume_A3": 9.5, "Bader_charge_e": -1.58}, "top_over_its_two_ends_eV": {"r²SCAN": [0.06, 0.65]}, "top_over_the_lowest_form_eV": {"r²SCAN": 1.67}}, {"hop": 7, "between_forms": ["H", "D"], "atoms_that_move_A": [["O", 2.61], ["Ru", 0.88]], "O_at_the_top": {"height_A": 1.71, "neighbours_A": {"Al": [1.89, 1.95, 1.99, 2.26], "Ru": [2.16, 2.18]}, "next_atom_beyond_those_A": 3.09, "Voronoi_volume_A3": 8.9, "Bader_charge_e": -1.69, "moment_muB": 0.01}, "top_over_its_two_ends_eV": {"r²SCAN": [0.12, 1.24]}, "top_over_the_lowest_form_eV": {"r²SCAN": 1.73}}], "lowest_route_along_[-111]": {"hops_in_a_repeat": 3, "repeat_A": {"[-111]": 5.17, "[1-45]": 0.0}, "highest_hop": 3, "migration_barrier_eV": {"r²SCAN": 1.04, "PBEsol": 0.91, "RPBE": 0.91}}, "lowest_route_along_[1-45]": {"hops_in_a_repeat": 5, "repeat_A": {"[-111]": 3.44, "[1-45]": 6.44}, "highest_hop": 7, "migration_barrier_eV": {"r²SCAN": 1.73, "PBEsol": 1.56, "RPBE": 1.5}}}], "result": {"in the perfect crystal": {"migration_barrier_eV": {"r²SCAN": 1.6, "PBEsol": 1.38, "RPBE": 1.26}}, "along [-111]": {"migration_barrier_eV": {"r²SCAN": 1.04, "PBEsol": 0.91, "RPBE": 0.91}}, "along [1-45]": {"migration_barrier_eV": {"r²SCAN": 1.73, "PBEsol": 1.56, "RPBE": 1.5}}, "segregation_energy_eV_negative_if_bound": {"r²SCAN": -1.0, "PBEsol": -1.03, "RPBE": -1.04}, "easiest_top_over_the_lowest_state_in_the_perfect_crystal_eV": {"r²SCAN": 0.04, "PBEsol": -0.12, "RPBE": -0.13}, "easiest_direction_less_the_perfect_crystal_eV": {"r²SCAN": -0.56, "PBEsol": -0.47, "RPBE": -0.35}, "agreement": "The methods agree on the sign. In r²SCAN, PBEsol and RPBE the migration barrier is lower along the boundary. They span 0.21 eV, or 38% of the largest.", "with_the_segregation_energy_counted": {"about": "That difference plus the segregation energy is the change in the activation energy of the flux that this defect carries, while it's dilute and in equilibrium with the perfect crystal. A strongly bound one soon fills its sites, and then gains less. Another defect may carry more.", "easiest_direction_less_the_perfect_crystal_eV": {"r²SCAN": -1.55, "PBEsol": -1.5, "RPBE": -1.39}, "agreement": "The methods agree on the sign. In r²SCAN, PBEsol and RPBE that flux has a lower activation energy along the boundary. They span 0.16 eV, or 10% of the largest."}, "log10_rates": {"about": "The common logarithm of (kT/h) exp(−E/kT), per second, with that migration barrier as E. The prefactor is assumed, and entropies and correlation are left out, so it may be off by a few powers of ten. It's for a defect that is already there.", "at_100_C": {"easiest direction": {"r²SCAN": -1.2, "PBEsol": 0.6, "RPBE": 0.6, "spread": 1.8}, "perfect crystal": {"r²SCAN": -8.7, "PBEsol": -5.7, "RPBE": -4.1, "spread": 4.6}}, "at_400_C": {"easiest direction": {"r²SCAN": 5.4, "PBEsol": 6.3, "RPBE": 6.3, "spread": 0.9}, "perfect crystal": {"r²SCAN": 1.2, "PBEsol": 2.8, "RPBE": 3.7, "spread": 2.5}}}}, "structures": {"of": "O as an interstitial, at the boundary, relaxed in r²SCAN", "cell_A": [[8.6113, -6.4441, 0.0], [6.889, 6.4441, 0.0], [0.0, 0.0, 24.3946]], "boundary_at_z_A": 12.2, "symbols": "Ru Al Al Ru Al Ru Al Ru Ru Al Al Ru Al Ru Al Ru Ru Al Al Ru Al Ru Al Ru Ru Al Ru Al Ru Al Ru Al Al Ru Al Ru Ru Al Al Ru Al Ru Al Ru Al Ru Al Ru Al Ru Al Ru Ru Al Ru Al Ru Al Ru Al Ru Al Al Ru Al Ru Ru Al Al Ru Al Ru Al Ru Al Ru Ru Al Ru Al Ru Al Ru Al Al Ru Al Ru Ru Al Al Ru Al Ru Al Ru Al Ru Al Ru Al Ru Al Ru Ru Al Ru Al Ru Al Ru Al Ru Al Al Ru Al Ru Ru Al Al Ru Al Ru Al Ru Al Ru Ru Al Ru Al Ru Al Ru Al Al Ru Al Ru Ru Al Al Ru Al Ru Al Ru Al Ru Al Ru Al Ru Al Ru Ru Al Ru Al Ru Al Ru Al Ru Al Al Ru Al Ru Ru Al Al Ru Al Ru Al Ru Al Ru O", "lowest_form_A": [[5.15, 5.4, 1.2], [2.59, 5.36, 1.29], [2.49, 5.55, 22.92], [5.05, 5.54, 22.98], [6.0, 3.39, 24.08], [3.42, 3.36, 24.21], [4.2, 0.96, 24.32], [1.65, 1.0, 24.38], [10.31, 5.4, 1.2], [7.76, 5.36, 1.29], [7.66, 5.55, 22.92], [10.21, 5.54, 22.98], [11.16, 3.39, 24.08], [8.59, 3.36, 24.21], [9.37, 0.96, 24.32], [6.82, 1.0, 24.38], [15.48, 5.4, 1.2], [12.93, 5.36, 1.29], [12.82, 5.55, 22.92], [15.38, 5.54, 22.98], [16.33, 3.39, 24.08], [13.75, 3.36, 24.21], [14.54, 0.96, 24.32], [11.98, 1.0, 24.38], [5.31, 1.31, 2.07], [2.76, 1.31, 2.17], [1.65, 3.56, 2.7], [4.24, 3.59, 2.75], [3.46, 5.9, 3.62], [6.05, 5.9, 3.62], [3.51, 1.78, 4.44], [0.93, 1.77, 4.47], [2.57, 4.05, 5.14], [5.17, 4.06, 5.16], [4.34, 6.37, 6.0], [1.75, 6.36, 6.0], [1.77, 2.23, 6.83], [4.37, 2.23, 6.82], [6.03, 4.53, 7.54], [3.45, 4.52, 7.55], [0.88, 0.37, 8.36], [3.47, 0.38, 8.35], [2.68, 2.72, 9.21], [5.24, 2.71, 9.21], [4.25, 4.97, 9.88], [1.68, 4.95, 9.97], [4.38, 0.87, 10.62], [1.8, 0.93, 10.74], [0.88, 3.13, 11.86], [3.42, 3.13, 11.76], [2.65, 5.49, 12.12], [5.22, 5.5, 12.16], [1.75, 1.11, 13.36], [4.22, 0.94, 13.57], [1.61, 5.1, 14.28], [4.16, 5.14, 14.39], [5.28, 2.88, 15.08], [2.64, 2.84, 15.05], [3.43, 0.55, 15.86], [0.84, 0.55, 15.82], [3.41, 4.66, 16.68], [5.99, 4.7, 16.72], [4.31, 2.38, 17.43], [1.71, 2.38, 17.41], [2.56, 0.08, 18.24], [5.14, 0.08, 18.23], [5.12, 4.23, 19.08], [2.52, 4.22, 19.06], [0.85, 1.93, 19.78], [3.43, 1.94, 19.8], [6.0, 6.09, 20.6], [3.4, 6.07, 20.6], [4.18, 3.74, 21.46], [1.61, 3.75, 21.48], [2.63, 1.49, 22.11], [5.2, 1.5, 22.18], [10.48, 1.31, 2.07], [7.93, 1.3, 2.18], [6.82, 3.56, 2.7], [9.4, 3.59, 2.75], [8.62, 5.9, 3.61], [11.22, 5.9, 3.63], [8.68, 1.78, 4.45], [6.1, 1.77, 4.47], [7.74, 4.05, 5.14], [10.34, 4.06, 5.17], [9.49, 6.36, 5.98], [6.91, 6.36, 5.99], [6.94, 2.23, 6.83], [9.54, 2.23, 6.84], [11.2, 4.52, 7.55], [8.62, 4.51, 7.55], [6.05, 0.37, 8.38], [8.64, 0.38, 8.38], [7.85, 2.72, 9.23], [10.44, 2.7, 9.26], [9.42, 4.97, 9.87], [6.86, 4.99, 9.94], [9.56, 0.91, 10.71], [7.01, 0.89, 10.75], [6.12, 3.13, 11.62], [8.63, 3.1, 12.02], [7.82, 5.51, 12.12], [10.35, 5.5, 12.12], [6.92, 1.07, 13.44], [9.49, 1.08, 13.49], [6.74, 5.12, 14.28], [9.32, 5.15, 14.36], [10.42, 2.88, 14.92], [7.87, 2.87, 14.97], [8.59, 0.55, 15.81], [6.0, 0.49, 15.86], [8.57, 4.67, 16.66], [11.14, 4.68, 16.7], [9.49, 2.39, 17.37], [6.89, 2.38, 17.38], [7.73, 0.08, 18.22], [10.31, 0.08, 18.22], [10.28, 4.21, 19.06], [7.68, 4.22, 19.06], [6.02, 1.93, 19.77], [8.6, 1.94, 19.78], [11.16, 6.08, 20.61], [8.57, 6.07, 20.61], [9.35, 3.74, 21.46], [6.78, 3.75, 21.48], [7.8, 1.49, 22.1], [10.36, 1.5, 22.18], [15.64, 1.31, 2.07], [13.09, 1.31, 2.18], [11.98, 3.56, 2.7], [14.57, 3.59, 2.75], [13.79, 5.9, 3.62], [16.39, 5.9, 3.62], [13.84, 1.78, 4.45], [11.27, 1.77, 4.48], [12.9, 4.05, 5.15], [15.5, 4.06, 5.17], [14.67, 6.36, 6.0], [12.08, 6.36, 6.0], [12.11, 2.23, 6.84], [14.7, 2.23, 6.84], [16.36, 4.53, 7.56], [13.79, 4.51, 7.56], [11.22, 0.37, 8.39], [13.81, 0.39, 8.39], [13.03, 2.71, 9.24], [15.59, 2.69, 9.25], [14.6, 4.95, 9.9], [12.03, 4.93, 9.96], [14.7, 0.93, 10.72], [12.14, 0.94, 10.79], [11.22, 3.1, 11.93], [13.79, 3.12, 12.02], [12.96, 5.52, 12.13], [15.51, 5.52, 12.18], [12.09, 1.05, 13.4], [14.64, 1.09, 13.5], [11.93, 5.07, 14.29], [14.47, 5.13, 14.37], [15.58, 2.89, 14.92], [13.0, 2.83, 14.98], [13.77, 0.55, 15.83], [11.17, 0.53, 15.83], [13.73, 4.66, 16.67], [16.31, 4.68, 16.69], [14.65, 2.39, 17.38], [12.05, 2.38, 17.38], [12.9, 0.09, 18.22], [15.48, 0.09, 18.22], [15.45, 4.22, 19.06], [12.85, 4.21, 19.06], [11.19, 1.92, 19.77], [13.76, 1.94, 19.78], [16.33, 6.09, 20.6], [13.74, 6.07, 20.6], [14.52, 3.74, 21.46], [11.95, 3.75, 21.48], [12.96, 1.49, 22.1], [15.52, 1.5, 22.18], [5.16, 2.37, 13.01]], "top_of_the_easiest_route_A": [[5.15, 5.4, 1.2], [2.59, 5.36, 1.29], [2.49, 5.55, 22.92], [5.05, 5.54, 22.98], [6.0, 3.39, 24.08], [3.42, 3.36, 24.21], [4.2, 0.96, 24.32], [1.65, 1.0, 24.38], [10.31, 5.4, 1.2], [7.76, 5.36, 1.29], [7.66, 5.55, 22.92], [10.21, 5.54, 22.98], [11.16, 3.39, 24.08], [8.59, 3.36, 24.21], [9.37, 0.96, 24.32], [6.82, 1.0, 24.38], [15.48, 5.4, 1.2], [12.93, 5.36, 1.29], [12.82, 5.55, 22.92], [15.38, 5.54, 22.98], [16.33, 3.39, 24.08], [13.75, 3.36, 24.21], [14.54, 0.96, 24.32], [11.98, 1.0, 24.38], [5.31, 1.29, 2.07], [2.76, 1.28, 2.18], [1.66, 3.54, 2.68], [4.24, 3.57, 2.74], [3.46, 5.86, 3.62], [6.06, 5.86, 3.62], [3.52, 1.74, 4.44], [0.94, 1.73, 4.46], [2.57, 4.01, 5.14], [5.18, 4.02, 5.16], [4.34, 6.32, 5.99], [1.76, 6.32, 6.0], [1.78, 2.17, 6.8], [4.37, 2.18, 6.81], [6.05, 4.47, 7.54], [3.46, 4.47, 7.53], [0.9, 0.3, 8.35], [3.49, 0.31, 8.35], [2.68, 2.64, 9.14], [5.25, 2.62, 9.19], [4.28, 4.89, 9.86], [1.72, 4.88, 9.94], [4.42, 0.78, 10.66], [1.84, 0.85, 10.71], [0.89, 3.03, 11.79], [3.5, 2.95, 11.68], [2.6, 5.44, 12.14], [5.17, 5.26, 12.2], [1.79, 1.1, 13.34], [4.34, 1.1, 13.49], [1.52, 5.3, 14.39], [4.12, 5.31, 14.52], [5.27, 2.93, 15.09], [2.63, 2.93, 14.99], [3.43, 0.62, 15.82], [0.85, 0.61, 15.82], [3.36, 4.72, 16.72], [5.96, 4.75, 16.75], [4.31, 2.43, 17.42], [1.72, 2.42, 17.39], [2.56, 0.12, 18.22], [5.13, 0.11, 18.22], [5.1, 4.26, 19.08], [2.5, 4.24, 19.09], [0.85, 1.96, 19.78], [3.42, 1.96, 19.79], [5.99, 6.12, 20.6], [3.4, 6.09, 20.61], [4.17, 3.75, 21.46], [1.6, 3.77, 21.48], [2.63, 1.51, 22.11], [5.19, 1.51, 22.19], [10.48, 1.29, 2.08], [7.92, 1.28, 2.18], [6.82, 3.54, 2.69], [9.41, 3.57, 2.74], [8.63, 5.86, 3.61], [11.22, 5.86, 3.62], [8.69, 1.74, 4.45], [6.11, 1.73, 4.47], [7.74, 4.01, 5.14], [10.34, 4.01, 5.16], [9.51, 6.31, 5.99], [6.92, 6.31, 5.99], [6.95, 2.17, 6.82], [9.55, 2.18, 6.84], [11.21, 4.46, 7.55], [8.63, 4.45, 7.55], [6.07, 0.3, 8.37], [8.66, 0.32, 8.37], [7.86, 2.65, 9.22], [10.44, 2.63, 9.26], [9.44, 4.9, 9.88], [6.88, 4.91, 9.95], [9.57, 0.82, 10.7], [7.04, 0.8, 10.73], [6.14, 2.97, 11.6], [8.66, 3.09, 11.94], [7.78, 5.5, 12.14], [10.36, 5.4, 12.18], [6.88, 1.09, 13.39], [9.45, 1.14, 13.45], [6.74, 5.15, 14.33], [9.28, 5.2, 14.4], [10.39, 2.94, 14.89], [7.81, 2.87, 14.98], [8.6, 0.59, 15.82], [6.01, 0.58, 15.85], [8.54, 4.7, 16.68], [11.11, 4.73, 16.69], [9.49, 2.44, 17.36], [6.9, 2.42, 17.4], [7.71, 0.11, 18.22], [10.29, 0.13, 18.23], [10.27, 4.25, 19.07], [7.68, 4.26, 19.07], [6.01, 1.95, 19.77], [8.6, 1.96, 19.78], [11.16, 6.11, 20.6], [8.57, 6.09, 20.61], [9.34, 3.75, 21.46], [6.77, 3.77, 21.47], [7.8, 1.51, 22.11], [10.36, 1.52, 22.19], [15.64, 1.29, 2.07], [13.09, 1.28, 2.18], [11.99, 3.54, 2.69], [14.58, 3.57, 2.74], [13.8, 5.86, 3.62], [16.39, 5.86, 3.62], [13.85, 1.74, 4.45], [11.28, 1.73, 4.47], [12.91, 4.01, 5.15], [15.51, 4.02, 5.16], [14.67, 6.31, 6.0], [12.09, 6.31, 6.0], [12.12, 2.18, 6.83], [14.71, 2.18, 6.83], [16.37, 4.45, 7.55], [13.8, 4.44, 7.56], [11.24, 0.31, 8.38], [13.82, 0.32, 8.37], [13.03, 2.63, 9.24], [15.59, 2.61, 9.25], [14.63, 4.88, 9.9], [12.06, 4.88, 9.96], [14.71, 0.8, 10.73], [12.17, 0.83, 10.77], [11.24, 3.01, 11.83], [13.81, 3.04, 11.97], [12.99, 5.45, 12.13], [15.55, 5.39, 12.22], [12.07, 1.02, 13.39], [14.63, 1.05, 13.48], [11.89, 5.17, 14.28], [14.41, 5.19, 14.39], [15.58, 2.96, 14.84], [12.98, 2.87, 14.93], [13.79, 0.63, 15.85], [11.2, 0.66, 15.88], [13.7, 4.7, 16.66], [16.27, 4.69, 16.74], [14.66, 2.45, 17.37], [12.06, 2.45, 17.4], [12.89, 0.14, 18.23], [15.48, 0.14, 18.22], [15.43, 4.25, 19.07], [12.84, 4.26, 19.07], [11.19, 1.96, 19.77], [13.76, 1.97, 19.78], [16.32, 6.11, 20.61], [13.73, 6.1, 20.61], [14.51, 3.75, 21.46], [11.94, 3.77, 21.48], [12.96, 1.51, 22.1], [15.52, 1.51, 22.19], [4.01, 3.75, 13.54]]}, "run_times": ["search for forms and paths on the learned potential PET-MAD (181 atoms): 6,875 s on 16 vCPUs (AMD EPYC).", "r²SCAN relaxations of forms, paths and saddles in the DFT code, 46 runs (181 atoms): 89 to 4,806 s each on 16 vCPUs (AMD EPYC, AMD EPYC 9755, Intel Xeon).", "search for forms and paths on the learned potential PET-MAD, 16 runs (129 to 181 atoms): 5 to 3,315 s each on 8 vCPUs (AMD EPYC, Intel Xeon).", "r²SCAN single point, with a search for lower electronic states, in the DFT code, 15 runs (181 atoms): 55 to 92 s each on one H100.", "PBEsol stresses of the perfect crystal, for its lattice, in the DFT code (2 atoms): 5 s on 16 vCPUs (AMD EPYC).", "PBEsol single point, with a search for lower electronic states, in the DFT code, 8 runs (129 to 181 atoms): 25 to 36 s each on one H100.", "RPBE stresses of the perfect crystal, for its lattice, in the DFT code (2 atoms): 5 s on 16 vCPUs (AMD EPYC).", "RPBE single point, with a search for lower electronic states, in the DFT code, 8 runs (129 to 181 atoms): 23 to 37 s each on one H100.", "r²SCAN single point, with a search for lower electronic states, in the DFT code, 4 runs (128 to 180 atoms): 397 to 2,088 s each on 16 vCPUs (AMD EPYC, AMD EPYC 9755, Intel Xeon, Intel Xeon 6975P-C).", "r²SCAN relaxations of forms, paths and saddles in the DFT code, 2 runs (129 atoms): 318 to 940 s each on 8 vCPUs (AMD EPYC 9755, Intel Xeon).", "PBEsol single point, with a search for lower electronic states, in the DFT code (128 atoms): 121 s on 16 vCPUs (AMD EPYC).", "RPBE single point, with a search for lower electronic states, in the DFT code (128 atoms): 146 s on 16 vCPUs (AMD EPYC)."]}